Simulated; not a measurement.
{"material": "amorphous Ge₁₆Sb₁₃Te₃₆.₉Se₃₄.₁", "family": "chalcogenide glasses", "design": {"Ge": 16, "As": 0, "Sb": 13, "Si": 0, "Ga": 0, "chalcogens": {"Te": 52, "Se": 48}}, "nominal_atomic_percent": {"Ge": 16, "Sb": 13, "Te": 36.92, "Se": 34.08}, "method": "One small cell of this glass, which a learned potential quenched from the melt. r²SCAN-D3 in the DFT code relaxed the atoms without spin, in a cell whose volume the potential had set, and HSE06 was run on the result. A gap lies between a cell's highest filled and lowest empty levels at Γ. The gap without tail states leaves about four orbitals per hundred atoms out of each band. The formation energy is from the elements' crystals, with no correction. The quench is many orders of magnitude faster than any real melt's, and the glass has no hydrogen or pores, so a deposited film may be denser or lighter. This composition may crystallise or unmix when it is really melted. In tests r²SCAN-D3 lowered the potential's resting cells by 20 to 75 meV/atom, so the potential's structures are approximate.", "check_against_measurements": "None of these values has been checked against measurements.", "atoms_in_the_cell": {"Ge": 12, "Sb": 10, "Se": 27, "Te": 29}, "shows_crystalline_order": false, "formation_energy_ev_per_atom": -0.056, "r2scan_gap_ev": 0.242, "r2scan_gap_without_tail_states_ev": 1.064, "hse06_gap_ev": 0.39, "hse06_gap_without_tail_states_ev": 1.433, "relaxation": {"converged": true, "steps": 19, "energy_change_ev": -2.117, "largest_force_left_ev_per_angstrom": 0.041}, "structure_from_the_learned_potential": {"cubic_cell_side_angstrom": 13.819, "positions_angstrom": {"Ge": [[7.595, 5.825, 10.813], [10.668, 13.664, 11.914], [10.537, 8.778, 2.05], [9.94, 6.275, 8.62], [0.558, 2.171, 2.426], [11.585, 11.549, 9.288], [3.689, 1.094, 7.135], [1.942, 9.061, 2.16], [2.384, 4.758, 7.293], [4.1, 9.369, 13.766], [3.414, 13.777, 4.158], [7.521, 1.848, 1.986]], "Sb": [[5.995, 5.155, 7.347], [11.734, 2.599, 1.625], [0.565, 2.69, 12.802], [0.374, 12.387, 11.454], [5.002, 13.002, 0.739], [10.398, 9.482, 6.722], [10.329, 12.024, 1.234], [0.534, 6.651, 4.904], [9.089, 5.324, 2.465], [4.148, 12.24, 10.355]], "Se": [[0.544, 7.202, 2.104], [2.458, 2.661, 8.458], [4.689, 1.812, 5.066], [12.095, 0.098, 13.811], [8.666, 10.194, 2.312], [1.949, 10.38, 0.156], [0.249, 5.702, 7.486], [12.871, 10.25, 10.818], [9.569, 11.627, 12.336], [9.965, 6.955, 0.622], [9.936, 5.349, 10.814], [1.61, 3.807, 1.085], [7.525, 13.72, 0.661], [8.843, 3.287, 0.609], [12.292, 13.77, 10.035], [1.829, 0.117, 2.326], [3.878, 6.361, 8.18], [2.363, 13.167, 6.202], [12.09, 3.897, 13.18], [5.856, 10.88, 13.275], [1.803, 12.455, 9.29], [4.239, 8.372, 2.119], [12.288, 11.25, 7.054], [10.252, 4.792, 6.781], [12.129, 10.137, 0.96], [11.564, 7.97, 8.53], [11.517, 4.782, 3.134]], "Te": [[7.484, 7.373, 8.556], [1.769, 8.49, 10.683], [5.616, 6.299, 4.666], [1.202, 10.577, 4.128], [2.681, 4.586, 4.642], [5.126, 3.274, 13.082], [2.284, 8.73, 5.813], [8.126, 7.407, 4.546], [4.294, 7.514, 11.937], [8.961, 11.326, 9.421], [6.111, 3.797, 10.17], [7.986, 11.754, 6.69], [11.681, 12.47, 3.86], [5.192, 12.006, 3.427], [0.428, 2.81, 4.919], [6.883, 6.914, 13.053], [5.585, 0.206, 8.685], [5.551, 10.435, 6.45], [4.797, 9.755, 9.031], [11.057, 1.209, 4.54], [0.185, 6.765, 12.092], [11.414, 2.936, 8.099], [8.962, 1.694, 11.331], [3.559, 1.164, 12.342], [5.105, 2.827, 2.1], [1.417, 4.615, 10.932], [9.104, 1.498, 8.573], [8.252, 1.516, 4.486], [11.47, 8.027, 4.429]]}}, "structure_relaxed_by_dft": {"cubic_cell_side_angstrom": 13.819, "positions_angstrom": {"Ge": [[7.698, 5.89, 10.715], [10.778, 13.79, 11.986], [10.288, 8.822, 1.992], [10.115, 6.455, 8.586], [0.514, 2.11, 2.376], [11.727, 11.538, 9.263], [3.445, 1.032, 7.083], [1.697, 8.878, 2.42], [2.318, 4.692, 7.388], [3.874, 9.258, 0.195], [3.128, 13.625, 4.188], [7.488, 1.656, 1.78]], "Sb": [[6.3, 5.005, 7.093], [11.662, 2.61, 1.4], [0.701, 2.762, 12.805], [0.565, 12.353, 11.588], [4.736, 13.14, 0.849], [10.016, 9.71, 6.729], [10.11, 12.038, 1.383], [13.778, 6.481, 5.045], [8.914, 5.252, 2.47], [4.778, 12.82, 10.45]], "Se": [[0.308, 7.023, 2.362], [1.995, 2.505, 8.289], [4.217, 1.838, 4.959], [12.242, 0.06, 0.023], [8.373, 10.151, 2.094], [1.616, 9.949, 0.24], [0.412, 5.915, 7.894], [13.198, 10.22, 10.635], [9.734, 11.606, 12.115], [9.902, 6.906, 0.662], [10.076, 5.689, 10.825], [1.874, 3.656, 1.177], [7.316, 13.45, 0.569], [9.049, 2.781, 0.356], [12.544, 13.716, 10.146], [1.535, 13.727, 2.362], [4.134, 5.945, 8.226], [2.237, 12.947, 6.293], [12.324, 4.11, 13.205], [5.382, 10.879, 13.262], [2.294, 12.633, 9.627], [4.054, 8.33, 2.369], [12.099, 11.361, 6.97], [10.375, 4.815, 6.853], [11.904, 10.166, 0.949], [11.704, 8.118, 8.326], [11.262, 4.568, 3.269]], "Te": [[7.543, 7.341, 8.422], [2.307, 8.579, 10.582], [5.677, 6.066, 4.605], [0.949, 10.539, 4.234], [2.315, 4.71, 4.716], [5.432, 3.312, 12.919], [1.342, 8.618, 6.18], [8.418, 7.0, 4.665], [4.168, 7.193, 12.326], [9.113, 11.503, 9.59], [6.585, 3.61, 10.133], [8.138, 11.971, 6.285], [11.219, 12.469, 3.958], [4.901, 11.952, 3.407], [0.365, 2.735, 4.899], [6.985, 7.359, 12.77], [5.693, 0.533, 8.257], [5.906, 10.409, 6.664], [5.55, 10.16, 9.378], [10.799, 1.332, 4.254], [0.796, 7.028, 12.277], [11.816, 3.202, 8.187], [9.011, 1.774, 11.061], [3.654, 1.493, 11.988], [5.102, 2.615, 1.906], [1.538, 4.674, 10.99], [9.849, 1.296, 8.465], [8.081, 1.718, 4.329], [11.231, 8.337, 4.414]]}}, "run_times": ["a learned potential's quench at 0.5 K/ps in LAMMPS, 4 melts to a run, 4 runs (399 to 401 atoms): 4,295 to 4,703 s each on 4 vCPUs (Intel Xeon).", "a learned potential's quench of 6 small cells in LAMMPS (79 atoms): 148 s on 4 vCPUs (Intel Xeon).", "r²SCAN-D3 relaxation, 6 runs (76 to 80 atoms): 156 to 1,074 s each on 16 vCPUs (AMD EPYC, Intel Xeon).", "r²SCAN-D3 single point, 6 runs (76 to 80 atoms): 9 to 29 s each on 16 vCPUs (AMD EPYC, Intel Xeon).", "HSE06 single point, 6 runs (76 to 80 atoms): 31 to 71 s each on 16 vCPUs (AMD EPYC, Intel Xeon)."]}